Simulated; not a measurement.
{"formula": "FrAcMnSe3", "space_group": "Cmcm", "property": "magnetic ground state among collinear orders", "method": {"name": "r²SCAN+rVV10", "program": "dft", "known_error": "On insulators without a U in our tests, it told rightly whether a magnet has a net moment or is an antiferromagnet in 124 of 135, missed measured ordered moments by 0.4 μB on average, and gave an order to 9 of 22 that really have none."}, "notes": ["The moments are spins alone, and a site's is that within a sphere whose radius is about 0.4 of its atom's shortest bond.", "The values with spin–orbit coupling rest on a further run, with no atom moved and the spins started along c. All the others leave it out.", "Nearly all the compounds of Fr from which the hull is built are copies of like elements' compounds, so a missing competing phase is likelier than usual.", "Without a U, the gap in r²SCAN+rVV10 of a compound with moments on an open d shell can be several times too narrow."], "caution": "Some of these results are doubtful; see the notes after them.", "structure": {"cell": {"a": 4.48, "b": 15.821, "c": 11.979}, "sites": [["Fr", "4c", 0, 0.2614, 0.25], ["Mn", "4c", 0, 0.5413, 0.25], ["Ac", "4a", 0, 0, 0], ["Se", "4c", 0, 0.9516, 0.25], ["Se", "8f", 0, 0.3763, 0.5719]], "relaxed_in": "r²SCAN+rVV10", "starting_structure": "a guess, made by putting other elements into another crystal's structure, with its cell estimated from like compounds, by learned potentials and a fit to DFT's volumes"}, "values": {"magnetic_order": "antiferromagnetic", "kind_of_order_is_decided_in_this_method": true, "net_moment_μB_per_formula_unit": 0.0, "site_moments_μB": {"Mn": [4.21, -4.21]}, "with_spin_orbit": {"sizes_of_spin_moments_μB": {"Mn": 4.21}}, "without_it_on_the_same_k_points": {"sizes_of_spin_moments_μB": {"Mn": 4.21}}, "list_of_orders": [{"order": "the ground state's order (spins opposed in all of the Mn–Mn pairs at 4.49 Å, none at 6.13 Å and half at 8.23 Å)", "energy_meV_per_magnetic_atom": -33}, {"order": "spins opposed in all of the Mn–Mn pairs at 4.49 Å, half at 6.13 Å and half at 8.23 Å", "energy_meV_per_magnetic_atom": -31}, {"order": "spins opposed in all of the Mn–Mn pairs at 4.49 Å, all at 6.13 Å and half at 8.23 Å", "energy_meV_per_magnetic_atom": -29}, {"order": "spins opposed in none of the Mn–Mn pairs at 4.49 Å, all at 6.13 Å and none at 8.23 Å", "energy_meV_per_magnetic_atom": -12.8}, {"order": "parallel spins", "energy_meV_per_magnetic_atom": 0}]}, "ground_state": {"method": "r²SCAN+rVV10", "program": "dft", "energy_above_hull_meV_per_atom": 41}, "notes_on_the_results": {"notes": ["By their coarse meshes of k-points, the list's energies can be several meV off.", "Spins are opposed in all of the Mn–Mn pairs at 4.48 Å and in none at 6.13 Å. The spins form alternating (110) layers, 4.3 Å apart.", "This is the lowest state found from nine collinear starts. The list's distances and energies, per Mn, are from rougher runs with fewer k-points, on the structure relaxed from parallel spins. With the two compared states relaxed and with the full k-points, this state lies 33 meV per Mn below parallel spins. The list leaves out further states, from −12.1 up."]}}